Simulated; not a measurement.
{"subject": "Segregation of Mg to the Σ13 (431)[-111] symmetric tilt boundary of Mo (bcc)", "series": ["Guests at the Σ13 (431)[-111] symmetric tilt boundary of Mo (bcc), in which the guest changes", "Mg at the grain boundaries of Mo (bcc), in which the boundary changes", "Mg at the Σ13 (431)[-111] symmetric tilt boundary of bcc metals, in which the host changes"], "method": "Plane-wave PAW r²SCAN, at a cutoff of 450 eV, with no spin–orbit coupling, zero-point energy or entropy. The periodic cell has 160 sites and one guest for every 1.01 nm² of the boundary, 10.3 Å from its images. Its size is fixed, and its second boundary, whose atoms are held, is 12.6 Å away. The learned potential PET-MAD proposed forms at the boundary from 21 starts. r²SCAN relaxed 6 of those forms, mostly the likeliest to be lowest. The perfect crystal, in a cell of 128 sites, was searched likewise. The starts had the guest both on sites and in holes, and an atom that it replaces goes to the perfect crystal. A guest beside a vacancy wasn't tried, and a large one may lie lower there. Relaxations ran to 0.015 eV/Å, looser than the program's default, on 4 k-points with a Gaussian smearing of 0.25 eV. Each energy is a single point on 24 k-points, at a smearing of 0.15 eV, with a search for lower electronic states, extrapolated to no smearing. In those the program solves a few k-points and interpolates to the rest, which isn't its default, and the search's trials take a coarser mesh. The other cells' meshes are about as dense. The other methods are such single points on r²SCAN's lowest structures, scaled to their own volume of Mo: PBEsol (300 eV, lengths × 0.9932) and RPBE (300 eV, lengths × 1.008). Neighbours are an element's atoms up to 1.25 times as far as its nearest. A segregation energy is a form's energy less that of the guest's lowest form in the perfect crystal, so a negative one means that the boundary binds it. Whether the guest would dissolve or precipitate isn't tested.", "known_errors": "In our tests on 14 cases in metals, twice the area moved the lowest segregation energy by 0.04 eV on average (6% of the mean size, and at most 0.20 eV), and the change in the work of separation by 0.05 eV on average (5% of the mean size, and at most 0.39 eV). Harder searches on other potentials found a form over 0.05 eV lower, in the bulk or at the boundary, in none of 40 random cases, and on the faces in 1 of 40.", "lab_check": "This sort missed its lab check, of segregation energies in metals. Differences between guests' enthalpies in one metal were off by 0.43 eV, or 139% of their measured size. The median of three of our higher-energy boundaries stood for a polycrystal. Ours is the lowest site's energy at 0 K, while a measurement is made hot, and averages over many sites.", "clean_boundary": {"method": "r²SCAN", "crystal": "bcc", "sigma": 13, "disorientation_deg": 27.8, "energy_J_m2": 1.931, "excess_volume_A": 0.25, "work_of_separation_J_m2": 4.53, "roomiest_hole_radius_A": 2.06, "roomiest_hole_radius_in_the_bulk_A": 1.76, "repeat_in_coincidence_cells": 1, "found_by": "A search of 2,399 trials on interatomic potentials, ranked by the learned PET-MAD, varied the grains' slide, the boundary's number of atoms and its repeat, at the crystal's composition. r²SCAN relaxed the lowest candidates, and this is the lowest of those that ended soundly, or the simplest that ties with it."}, "in_the_perfect_crystal": [{"form": "in place of Mo", "r²SCAN": {"site_without_the_guest": {"neighbours": "14 Mo at a mean 2.91 Å", "Voronoi_volume_A3": 15.6}, "guest_to_neighbours_A": {"Mo": [2.78, 2.78, 2.78, 2.78, 2.78, 2.78, 2.78, 2.78, 3.12, 3.12, 3.12, 3.12, 3.12, 3.12]}, "guest_Voronoi_volume_A3": 16.1, "largest_move_of_the_host_A": 0.05, "guest_Bader_charge_e": 1.56}}], "at_the_boundary": [{"form": "in place of Mo, 0.9 Å from the plane (the roomiest site)", "such_places_per_nm2": 7.9, "r²SCAN": {"site_without_the_guest": {"neighbours": "12 Mo at a mean 2.95 Å", "Voronoi_volume_A3": 17.7}, "guest_to_neighbours_A": {"Mo": [2.79, 2.8, 2.87, 2.9, 2.9, 2.93, 2.95, 3.06, 3.12, 3.15, 3.28, 3.34, 3.36, 3.44, 3.48]}, "guest_Voronoi_volume_A3": 18.7, "largest_move_of_the_host_A": 0.14, "guest_Bader_charge_e": 1.56, "segregation_energy_eV": -0.44}}, {"form": "in place of Mo, 1.7 Å from the plane", "such_places_per_nm2": 7.9, "r²SCAN": {"site_without_the_guest": {"neighbours": "9 Mo at a mean 2.78 Å", "Voronoi_volume_A3": 16.4}, "guest_to_neighbours_A": {"Mo": [2.58, 2.69, 2.74, 2.76, 2.82, 2.83, 2.89, 2.94, 3.02, 3.1, 3.19]}, "guest_Voronoi_volume_A3": 17.0, "largest_move_of_the_host_A": 0.09, "guest_Bader_charge_e": 1.54, "segregation_energy_eV": 0.03}}, {"form": "in place of Mo, 2.3 Å from the plane", "such_places_per_nm2": 7.9, "r²SCAN": {"site_without_the_guest": {"neighbours": "11 Mo at a mean 2.84 Å", "Voronoi_volume_A3": 16.2}, "guest_to_neighbours_A": {"Mo": [2.63, 2.74, 2.75, 2.76, 2.82, 2.84, 2.84, 2.92, 3.03, 3.14, 3.15, 3.23, 3.25]}, "guest_Voronoi_volume_A3": 17.0, "largest_move_of_the_host_A": 0.13, "guest_Bader_charge_e": 1.54, "segregation_energy_eV": 0.05}}, {"form": "in place of Mo, 2.9 Å from the plane", "such_places_per_nm2": 7.9, "r²SCAN": {"site_without_the_guest": {"neighbours": "14 Mo at a mean 2.90 Å", "Voronoi_volume_A3": 15.5}, "guest_to_neighbours_A": {"Mo": [2.73, 2.74, 2.75, 2.76, 2.78, 2.79, 2.81, 2.85, 2.95, 3.07, 3.09, 3.13, 3.15, 3.17]}, "guest_Voronoi_volume_A3": 16.0, "largest_move_of_the_host_A": 0.08, "guest_Bader_charge_e": 1.56, "segregation_energy_eV": 0.06}}, {"form": "in place of Mo, 0.6 Å from the plane (the tightest site)", "such_places_per_nm2": 7.9, "r²SCAN": {"site_without_the_guest": {"neighbours": "10 Mo at a mean 2.78 Å", "Voronoi_volume_A3": 15.5}, "guest_to_neighbours_A": {"Mo": [2.56, 2.62, 2.71, 2.76, 2.77, 2.77, 2.91, 2.95, 2.95, 3.08, 3.16, 3.18]}, "guest_Voronoi_volume_A3": 16.1, "largest_move_of_the_host_A": 0.12, "guest_Bader_charge_e": 1.52, "segregation_energy_eV": 0.12}}, {"form": "in place of Mo, 3.5 Å from the plane", "such_places_per_nm2": 7.9, "r²SCAN": {"site_without_the_guest": {"neighbours": "14 Mo at a mean 2.92 Å", "Voronoi_volume_A3": 15.9}, "guest_to_neighbours_A": {"Mo": [2.73, 2.76, 2.79, 2.79, 2.8, 2.83, 2.84, 2.92, 2.99, 3.1, 3.14, 3.15, 3.16, 3.19]}, "guest_Voronoi_volume_A3": 16.5, "largest_move_of_the_host_A": 0.12, "guest_Bader_charge_e": 1.57, "segregation_energy_eV": 0.17}}], "lowest_form": {"segregation_energy_eV": {"r²SCAN": -0.44, "PBEsol": -0.42, "RPBE": -0.44}, "agreement": "The methods agree on the sign. In r²SCAN, PBEsol and RPBE the boundary binds the guest. They span 0.02 eV, or 5% of the largest."}, "cohesion": {"method": "The cell is parted at the weakest cut that was found for the clean boundary (others may be as weak) by 13 Å of vacuum, with a dipole correction, and relaxed. The change in the work of separation is the guest's energy on the faces less that in its lowest form at the boundary (Rice and Wang's measure), so a positive one strengthens it and a negative one embrittles it. This is ideal brittle parting, with no plasticity, and it matters only as far as the guest gathers there. r²SCAN relaxed 3 of the potential's forms on the faces.", "lab_check": "This sort passed its lab check, of the sign of a guest's effect on cohesion in metals. Most of those measurements are loose, and the size of the change is unchecked.", "with_the_guest_in_its_lowest_form_on_or_just_under_either_face": {"form": "added, 0.9 Å beyond the outermost plane of a face", "r²SCAN": {"guest_to_neighbours_A": {"Mo": [2.79, 2.87, 2.92, 3.15, 3.19, 3.22]}, "largest_move_of_the_host_A": 0.07, "guest_Bader_charge_e": 1.23, "change_in_work_function_eV": -0.25, "segregation_energy_eV": -1.8}, "change_in_work_of_separation_eV_per_guest": {"r²SCAN": -1.36, "PBEsol": -1.47, "RPBE": -1.2}, "at_this_coverage": {"r²SCAN": {"J_m2": -0.22, "percent_of_the_clean_work": -4.8}}, "agreement": "The methods agree on the sign. In r²SCAN, PBEsol and RPBE it lowers the work of separation of the boundary. They span 0.27 eV, or 18% of the largest."}, "with_the_guest_left_where_that_cut_finds_it": {"form": "in place of Mo, in the outermost plane of a face", "r²SCAN": {"site_without_the_guest": {"neighbours": "10 Mo at a mean 2.85 Å"}, "guest_off_that_site_A": 0.46, "guest_to_neighbours_A": {"Mo": [2.86, 2.87, 2.87, 2.87, 3.02, 3.04, 3.09, 3.16, 3.34, 3.38]}, "largest_move_of_the_host_A": 0.21, "guest_Bader_charge_e": 1.41, "change_in_work_function_eV": -0.06, "segregation_energy_eV": -1.33}, "change_in_work_of_separation_eV_per_guest": {"r²SCAN": -0.89, "PBEsol": -0.95, "RPBE": -0.81}, "at_this_coverage": {"r²SCAN": {"J_m2": -0.14, "percent_of_the_clean_work": -3.1}}, "agreement": "The methods agree on the sign. In r²SCAN, PBEsol and RPBE it lowers the work of this parting, which isn't the easiest. They span 0.14 eV, or 15% of the largest."}}, "structure": {"about": "The lowest form at the boundary, relaxed in r²SCAN, in Å, from the guest outwards. The boundary is normal to z.", "cell": [[10.915, 0.0, 0.0], [-4.548, 9.276, 0.0], [0.0, 0.0, 25.211]], "atoms": "Mg 0.00 0.00 0.00; Mo -0.83 2.66 0.11; Mo 2.80 -0.02 -0.19; Mo -2.86 -0.06 -0.15; Mo -1.30 -2.20 1.36; Mo 1.44 -2.15 1.32; Mo 0.89 1.68 -2.23; Mo 0.75 -2.66 -1.03; Mo -0.98 -0.81 -2.78; Mo -0.51 -0.45 3.04; Mo 1.90 2.51 0.10; Mo -1.81 1.64 -2.19; Mo 1.74 -0.78 -2.74; Mo 1.21 1.97 2.44; Mo -1.96 -2.64 -1.00; Mo -1.51 1.98 2.43; Mo 2.22 -0.44 3.04; Mo -3.56 2.52 0.10; Mo -3.23 -0.44 3.05; Mo 3.49 -2.63 -1.01; Mo -0.02 4.23 -1.63; Mo 3.63 1.66 -2.22; Mo -3.71 -0.79 -2.74; Mo 0.43 -2.99 3.68; Mo -4.03 -2.15 1.34; Mo -0.03 0.97 -4.66; Mo -0.05 -3.30 -3.45; Mo 4.17 -2.15 1.34; Mo 0.39 4.59 1.64; Mo 3.94 1.96 2.43; Mo 0.39 1.32 4.88; Mo 2.71 4.22 -1.60; Mo -2.31 -3.00 3.67; Mo -4.25 1.96 2.43; Mo -2.76 4.23 -1.62; Mo 4.49 -0.79 -2.76; Mo -4.56 1.67 -2.23; Mo 5.42 -0.02 -0.18; Mo -0.96 3.47 -4.06; Mo -2.36 4.61 1.66; Mo 2.70 0.97 -4.66; Mo 2.68 -3.29 -3.45; Mo -2.76 0.98 -4.66; Mo -2.79 -3.31 -3.45; Mo 0.85 -1.52 -5.26; Mo -2.34 1.33 4.88; Mo 1.78 3.47 -4.06; Mo 3.15 -2.99 3.67; Mo -0.54 3.83 4.19; Mo 1.30 -1.18 5.49; Mo -1.88 -1.51 -5.24; Mo 3.10 4.58 1.64; Mo -1.42 -1.17 5.48; Mo 4.96 -0.44 3.04; Mo 3.12 1.32 4.88; Mo 2.19 3.82 4.18; Mo -3.68 3.47 -4.05; Mo 3.58 -1.52 -5.26; Mo -3.27 3.83 4.19; Mo -6.27 2.54 0.10; Mo 6.21 -2.66 -1.00; Mo 4.03 -1.18 5.49; Mo -4.15 -1.18 5.49; Mo -5.07 4.58 1.64; Mo -5.49 4.22 -1.62; Mo 0.84 2.76 -6.51; Mo -0.50 -3.68 6.10; Mo -4.60 -1.51 -5.26; Mo -5.07 1.32 4.88; Mo -0.96 0.26 -7.11; Mo 5.41 -3.30 -3.45; Mo -0.95 -4.03 -5.92; Mo -5.49 0.97 -4.66; Mo -1.89 2.76 -6.51; Mo 1.77 0.26 -7.12; Mo 1.78 -4.03 -5.92; Mo -0.50 0.60 7.36; Mo 2.23 -3.68 6.10; Mo 1.29 3.11 6.69; Mo -1.44 3.11 6.69; Mo 5.88 -2.99 3.67; Mo 2.23 0.60 7.36; Mo -3.23 -3.68 6.10; Mo 3.57 2.76 -6.51; Mo -3.69 0.25 -7.11; Mo -0.05 -2.25 -7.73; Mo -3.23 0.60 7.36; Mo 0.38 -1.89 7.95; Mo -6.00 3.82 4.18; Mo -6.42 3.47 -4.06; Mo 4.49 0.26 -7.12; Mo -4.62 2.76 -6.51; Mo 4.51 -4.03 -5.92; Mo -4.17 3.11 6.69; Mo 2.68 -2.25 -7.73; Mo -2.35 -1.89 7.95; Mo -2.78 -2.25 -7.73; Mo 4.96 -3.68 6.10; Mo 3.11 -1.89 7.95; Mo 4.95 0.60 7.36; Mo -0.08 2.06 -8.95; Mo 0.40 2.38 9.17; Mo 2.65 2.06 -8.95; Mo -2.81 2.06 -8.95; Mo 0.84 -0.49 -9.56; Mo -0.94 4.52 -8.43; Mo 5.40 -2.25 -7.73; Mo 1.30 -4.39 8.55; Mo -1.43 -4.39 8.55; Mo 1.79 4.52 -8.43; Mo -2.33 2.38 9.17; Mo -1.89 -0.49 -9.56; Mo 1.33 -0.12 9.87; Mo -1.40 -0.12 9.87; Mo 3.13 2.38 9.16; Mo 5.83 -1.89 7.95; Mo -6.89 3.11 6.69; Mo 7.24 -4.03 -5.93; Mo 3.56 -0.49 -9.56; Mo -3.67 4.52 -8.43; Mo 4.03 -4.39 8.55; Mo -0.87 -2.90 -10.17; Mo -4.62 -0.49 -9.56; Mo 4.06 -0.12 9.87; Mo -4.13 -0.12 9.87; Mo -0.54 -2.58 10.38; Mo -5.54 2.06 -8.94; Mo -5.06 2.38 9.16; Mo 1.86 -2.90 -10.17; Mo 2.19 -2.58 10.38; Mo -3.59 -2.90 -10.17; Mo -3.27 -2.58 10.38; Mo -1.10 1.21 -11.27; Mo 1.63 1.21 -11.27; Mo -6.40 4.52 -8.44; Mo 4.59 -2.90 -10.17; Mo 0.86 3.75 -10.99; Mo -0.41 1.74 11.61; Mo 6.76 -4.39 8.55; Mo -1.87 3.75 -10.99; Mo 4.91 -2.58 10.38; Mo 1.29 4.15 11.00; Mo -1.44 4.15 11.00; Mo 2.32 1.74 11.61; Mo -3.83 1.21 -11.27; Mo 4.36 1.21 -11.27; Mo -3.14 1.74 11.61; Mo 3.59 3.75 -10.99; Mo 0.41 -0.89 12.42; Mo -4.17 4.15 11.00; Mo -4.60 3.75 -10.99; Mo -2.32 -0.89 12.42; Mo 3.13 -0.89 12.42; Mo 1.17 -3.43 -12.51; Mo -1.56 -3.43 -12.51; Mo -5.87 1.74 11.61; Mo 3.90 -3.43 -12.51; Mo -6.90 4.15 11.00; Mo 5.86 -0.89 12.42; Mo 6.63 -3.43 -12.51"}, "run_times": ["relaxations with the learned potential PET-MAD, which propose the guest's sites, 3 runs (128 to 160 atoms): 102 to 262 s each on 16 vCPUs (AMD EPYC).", "r²SCAN relaxation, 12 runs (128 to 160 atoms): 177 to 3,185 s each on 8 vCPUs (AMD EPYC, Intel Xeon).", "r²SCAN single point, with a search for lower electronic states, in the DFT code, 8 runs (128 to 160 atoms): 340 to 4,600 s each on 16 vCPUs (AMD EPYC, Intel Xeon).", "r²SCAN single point, with a search for lower electronic states, in the DFT code, 3 runs (128 to 161 atoms): 39 to 96 s each on one H100.", "PBEsol stresses of the perfect crystal, for its lattice, in the DFT code (1 atoms): 5 s on 16 vCPUs (AMD EPYC).", "PBEsol single point, with a search for lower electronic states, in the DFT code, 4 runs (128 to 161 atoms): 23 to 32 s each on one H100.", "PBEsol single point, with a search for lower electronic states, in the DFT code (128 atoms): 144 s on 16 vCPUs (AMD EPYC).", "RPBE stresses of the perfect crystal, for its lattice, in the DFT code (1 atoms): 4 s on 16 vCPUs (AMD EPYC).", "RPBE single point, with a search for lower electronic states, in the DFT code, 3 runs (128 to 160 atoms): 21 to 28 s each on one H200.", "RPBE single point, with a search for lower electronic states, in the DFT code (128 atoms): 100 s on 16 vCPUs (AMD EPYC).", "PBEsol single point, with a search for lower electronic states, in the DFT code, 2 runs (160 atoms): 20 to 32 s each on one H200.", "RPBE single point, with a search for lower electronic states, in the DFT code, 3 runs (160 to 161 atoms): 29 to 38 s each on one H100.", "r²SCAN relaxation (160 atoms): 354 s on 16 vCPUs (AMD EPYC).", "r²SCAN relaxation, 4 runs (160 to 161 atoms): 21 to 27 s each on one H100.", "r²SCAN single point, with a search for lower electronic states, in the DFT code (160 atoms): 69 s on one H200."]}